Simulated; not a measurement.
{"series": "Selective deposition: Hf(NMe₂)₄ [tetrakis(dimethylamido)hafnium] on a layer of each inhibitor on bare amorphous Al₂O₃", "what_changes": "the inhibitor", "about": "These values are gathered from the members' own records, and the series may have further members that aren't given here. A pair of members is compared in the methods that have both. The methods disagree on it if two put it in opposite orders, each by more than any stated margin, and it's otherwise too close to tell if one is within that margin. Signs are counted likewise. A percentage is null where the mean size is within the margin. Agreement between methods doesn't show that they're right.", "quantities": [{"quantity": "the whole precursor's adsorption energy on the full layer, in eV", "methods_and_checks": ["Plane-wave PAW DFT on slabs in the DFT code. Learned potentials proposed the structures, r²SCAN+rVV10 converged them, and any other method is a single point on those. Energies have no zero-point terms. Each member has the fastest of its searched reactions, by transition-state theory at 250 °C and 10 Pa, so the sort can change along the series. A product can fall back until its by-product leaves, or until a further step uses it up, which is assumed to take a second. An H atom that splits off an arriving molecule on a metal is assumed not to return. The layer is one packing in a small periodic cell, on an ideal slab, and a missing molecule repeats in every cell. A real layer has a range of gaps, and boundaries and dirt, and can spread aside to make room. A co-reactant can also change it, as by hydrolysing a silane's remaining ligands. So these numbers don't say whether a real film grows. No barrier in a layer has been checked against a measurement. Forty cases on layers were searched again, from another seed and with twice the effort. In r²SCAN+rVV10, 76 bound states moved by 0.06 eV on average (5% of the binding), and three were lower by 0.2 to 0.9 eV. 126 reactions' tops moved by 0.15 eV (13% of their mean distance from the gas's level): 12 were lower by 0.2 to 1.3 eV, and 14 higher by 0.2 to 1.0. So the fastest rate at 250 °C moved over a hundredfold on 17 of 75 faces. Both searches share their potentials and their rules for sites, and can miss the same path. These are calculated steps on ideal slabs, and no forecast of whether or where a film grows, even where the methods agree. A rule that we built on such steps called 22 of 50 published cases of selective deposition rightly (44%), where always saying “no selectivity” gets 25."], "members": [{"member": "SiMe₃(NMe₂) [(dimethylamino)trimethylsilane]", "r²SCAN+rVV10": -1.09, "rev-vdW-DF2": -0.97, "optB88-vdW": -1.41, "HSE06-D3(BJ)": -1.3, "ωB97M-V": -1.24}, {"member": "aniline", "r²SCAN+rVV10": -1.21, "rev-vdW-DF2": -1.04, "optB88-vdW": -1.56, "HSE06-D3(BJ)": -1.35, "ωB97M-V": -1.41}], "agreement": {"margin": 0.1, "all methods": {"on_each_member's_sign": {"agree": 2, "disagree": 0}, "on_each_pair's_order": {"agree": 0, "disagree": 0, "too_close_to_tell": 1}}, "rev-vdW-DF2 against r²SCAN+rVV10": {"on_each_member's_sign": {"agree": 2, "disagree": 0}, "on_each_pair's_order": {"agree": 0, "disagree": 0, "too_close_to_tell": 1}, "mean_difference": 0.145, "mean_absolute_difference_as_percent_of_the_mean_size": 12.6, "mean_absolute_difference_in_changes_between_members_as_percent_of_their_mean_size": 41.7}, "optB88-vdW against r²SCAN+rVV10": {"on_each_member's_sign": {"agree": 2, "disagree": 0}, "on_each_pair's_order": {"agree": 1, "disagree": 0}, "mean_difference": -0.335, "mean_absolute_difference_as_percent_of_the_mean_size": 29.1, "mean_absolute_difference_in_changes_between_members_as_percent_of_their_mean_size": 25.0}, "HSE06-D3(BJ) against r²SCAN+rVV10": {"on_each_member's_sign": {"agree": 2, "disagree": 0}, "on_each_pair's_order": {"agree": 0, "disagree": 0, "too_close_to_tell": 1}, "mean_difference": -0.175, "mean_absolute_difference_as_percent_of_the_mean_size": 15.2, "mean_absolute_difference_in_changes_between_members_as_percent_of_their_mean_size": 58.3}, "ωB97M-V against r²SCAN+rVV10": {"on_each_member's_sign": {"agree": 2, "disagree": 0}, "on_each_pair's_order": {"agree": 1, "disagree": 0}, "mean_difference": -0.175, "mean_absolute_difference_as_percent_of_the_mean_size": 15.2, "mean_absolute_difference_in_changes_between_members_as_percent_of_their_mean_size": 41.7}}}, {"quantity": "the energy of the fastest reaction's top on the full layer, from the reactants, in eV", "methods_and_checks": ["Plane-wave PAW DFT on slabs in the DFT code. Learned potentials proposed the structures, r²SCAN+rVV10 converged them, and any other method is a single point on those. Energies have no zero-point terms. Each member has the fastest of its searched reactions, by transition-state theory at 250 °C and 10 Pa, so the sort can change along the series. A product can fall back until its by-product leaves, or until a further step uses it up, which is assumed to take a second. An H atom that splits off an arriving molecule on a metal is assumed not to return. The layer is one packing in a small periodic cell, on an ideal slab, and a missing molecule repeats in every cell. A real layer has a range of gaps, and boundaries and dirt, and can spread aside to make room. A co-reactant can also change it, as by hydrolysing a silane's remaining ligands. So these numbers don't say whether a real film grows. No barrier in a layer has been checked against a measurement. Forty cases on layers were searched again, from another seed and with twice the effort. In r²SCAN+rVV10, 76 bound states moved by 0.06 eV on average (5% of the binding), and three were lower by 0.2 to 0.9 eV. 126 reactions' tops moved by 0.15 eV (13% of their mean distance from the gas's level): 12 were lower by 0.2 to 1.3 eV, and 14 higher by 0.2 to 1.0. So the fastest rate at 250 °C moved over a hundredfold on 17 of 75 faces. Both searches share their potentials and their rules for sites, and can miss the same path. These are calculated steps on ideal slabs, and no forecast of whether or where a film grows, even where the methods agree. A rule that we built on such steps called 22 of 50 published cases of selective deposition rightly (44%), where always saying “no selectivity” gets 25."], "members": [{"member": "SiMe₃(NMe₂) [(dimethylamino)trimethylsilane]", "note": "[C₄H₁₂NSi]* + Hf(NMe₂)₄ → NMe₂* + [C₄H₁₂NSi]Hf(NMe₂)₃*, where the inhibitor's group is in square brackets.", "r²SCAN+rVV10": 0.02, "rev-vdW-DF2": 0.18, "optB88-vdW": -0.24, "HSE06-D3(BJ)": -0.08, "ωB97M-V": -0.15}, {"member": "aniline", "note": "[C₆H₅N]H* + Hf(NMe₂)₄ → [C₆H₅N]Hf(NMe₂)₃* + HNMe₂, where the inhibitor's group is in square brackets.", "r²SCAN+rVV10": 0.09, "rev-vdW-DF2": 0.25, "optB88-vdW": -0.21, "HSE06-D3(BJ)": 0.12, "ωB97M-V": -0.05}], "agreement": {"margin": 0.1, "all methods": {"on_each_member's_sign": {"agree": 0, "disagree": 2}, "on_each_pair's_order": {"agree": 0, "disagree": 0, "too_close_to_tell": 1}}, "rev-vdW-DF2 against r²SCAN+rVV10": {"on_each_member's_sign": {"agree": 0, "disagree": 0, "too_close_to_tell": 2}, "on_each_pair's_order": {"agree": 0, "disagree": 0, "too_close_to_tell": 1}, "mean_difference": 0.16, "mean_absolute_difference_as_percent_of_the_mean_size": null, "mean_absolute_difference_in_changes_between_members_as_percent_of_their_mean_size": null}, "optB88-vdW against r²SCAN+rVV10": {"on_each_member's_sign": {"agree": 0, "disagree": 0, "too_close_to_tell": 2}, "on_each_pair's_order": {"agree": 0, "disagree": 0, "too_close_to_tell": 1}, "mean_difference": -0.28, "mean_absolute_difference_as_percent_of_the_mean_size": null, "mean_absolute_difference_in_changes_between_members_as_percent_of_their_mean_size": null}, "HSE06-D3(BJ) against r²SCAN+rVV10": {"on_each_member's_sign": {"agree": 0, "disagree": 0, "too_close_to_tell": 2}, "on_each_pair's_order": {"agree": 0, "disagree": 0, "too_close_to_tell": 1}, "mean_difference": -0.035, "mean_absolute_difference_as_percent_of_the_mean_size": null, "mean_absolute_difference_in_changes_between_members_as_percent_of_their_mean_size": null}, "ωB97M-V against r²SCAN+rVV10": {"on_each_member's_sign": {"agree": 0, "disagree": 0, "too_close_to_tell": 2}, "on_each_pair's_order": {"agree": 0, "disagree": 0, "too_close_to_tell": 1}, "mean_difference": -0.155, "mean_absolute_difference_as_percent_of_the_mean_size": null, "mean_absolute_difference_in_changes_between_members_as_percent_of_their_mean_size": null}}}]}